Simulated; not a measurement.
{"formula": "CaY4Pd15", "space_group": "P4/mmm", "property": "orbital make-up of the electronic states", "method": {"name": "r²SCAN, with Löwdin's projections of the states", "program": "our DFT code", "known_error": "In our tests on 61 crystals, our DFT code and VASP agreed within 0.05 eV on a centre and 1 point on a share nine times in ten, but another choice of orbitals often changes a share by 10 to 60% of itself, and typically moves a centre by 0.1 eV, or by 0.3 for an early metal's d and 0.7 for a metal's p."}, "notes": ["Our DFT code projects the states on free atoms' orbitals, made orthogonal by Löwdin's method, and our own script averages over energy, so counts and shares are approximate.", "A shell's centre is the mean energy of the middle 80% of its filled states, over all its element's atoms, and its marks are the means around their 10% and 90% points. Its count includes its share of the bonds, so a formally empty shell has one too.", "Energies are from the Fermi level, and states are counted down to −12 eV, or −17 for Y 4d. A shell may have gaps between its marks, so its centre is a mean and needn't be a level. Weight in a distant band can pull a mark far out, and the centre too.", "Densities of states are of both spins, and are converged to about 5%, except beside narrow peaks and in dips. Those at the Fermi level are averaged over about 0.1 eV, so beside a steep edge they take in its tail.", "The rest of the states lies in shells that aren't named, such as most elements' outer s, or in no orbital, as between the atoms. Most metals' empty p shells aren't projected on, so their neighbours' counts and shares take in part of that weight.", "The empty d shell of Ca is projected on for the shares, and not for the counts.", "The d shells of Ca and Y are wide enough to take in part of the neighbours' states, so their weight in the filled states and at the Fermi level can be too high."], "values": {"filled_shells": {"Y 4d": {"electrons_per_atom": 2.0, "centre_eV": -2.78, "lower_mark_eV": -4.3, "upper_mark_eV": -0.6}, "Pd 4d": {"electrons_per_atom": 9.4, "centre_eV": -2.47, "lower_mark_eV": -4.0, "upper_mark_eV": -0.9}}, "states_at_the_fermi_level_per_eV_per_atom": 0.45, "mean_states_per_eV_per_atom_in_ranges_from_the_fermi_level": {"−1.5 to 0 eV": 1.15, "−0.3 to 0 eV": 0.76, "0 to 0.3 eV": 0.3, "0 to 1.5 eV": 0.18}, "shares_at_the_fermi_level_percent": {"Pd 4d": 52, "Y 4d": 16, "Ca 3d": 3, "the rest": 28}, "states_at_the_fermi_level_per_eV_per_atom_of_its_element": {"Ca 3d": 0.27, "Y 4d": 0.37, "Pd 4d": 0.32}}, "structure": {"cell": {"a": 4.094, "c": 20.476}, "sites": [["Ca", "1a", 0, 0, 0], ["Y", "2g", 0, 0, 0.1996], ["Y", "2g", 0, 0, 0.4], ["Pd", "1c", 0.5, 0.5, 0], ["Pd", "2e", 0, 0.5, 0.5], ["Pd", "2h", 0.5, 0.5, 0.2003], ["Pd", "2h", 0.5, 0.5, 0.4], ["Pd", "4i", 0, 0.5, 0.1012], ["Pd", "4i", 0, 0.5, 0.3001]], "relaxed_in": "r²SCAN", "starting_structure": "a guess, made by putting other elements into another crystal's structure, and relaxing or resizing it with learned potentials"}, "ground_state": {"method": "r²SCAN", "program": "our DFT code", "energy_above_hull_meV_per_atom": 11, "magnetic_order": "none"}, "notes_on_the_results": {"notes": ["Within 1.5 eV of the Fermi level the density of states, per eV and atom and averaged over about 0.1 eV, is highest (2.29) at the lower end of that range. Within 1.5 eV of the Fermi level it is lowest (0.057) at the upper end of that range."]}, "run_times": {"this_property": ["Our DFT code, r²SCAN single point with density of states, 2 runs (20 atoms, 243 k-points, 1,024-point k-mesh for the density of states): 99 s to 2.0 min each on 16 vCPUs (Intel Xeon).", "Of these, the runs added for the analysis of the shells (methods run: r²SCAN) used 26 vCPU-minutes.", "Of these, the runs added for the analysis of the Fermi level (methods run: r²SCAN) used 33 vCPU-minutes.", "A calculation may also rest on runs that weren't added for it."]}}